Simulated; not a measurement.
{"formula": "ScZn3P3", "space_group": "P6_3/mmc", "property": "Seebeck coefficient against doping and temperature", "of": {"carriers": "electrons"}, "method": {"name": "Boltzmann equation at a constant relaxation time, on r²SCAN's bands with spin–orbit coupling", "program": "The DFT code and BoltzTraP2 26.3.1", "known_error": "In our tests on 18 doped crystals with gaps under 1 eV in r²SCAN, it missed 76 measured coefficients by 24 μV/K in the median, and nine in ten by under 100. Our checks add no k-points between the lines that a note describes, so a value can occasionally be off by several times what they show, above all where many bands cross near an edge, as in a supercell."}, "notes": ["The undoped values hang on the gap, and the coefficient above all on the assumption that electrons and holes have the same relaxation time. At 300 K they hold only for a perfect crystal, since a real one's defects can outnumber so few carriers.", "Each mass is that of one parabolic band with as many electrons and the same conductivity or Seebeck coefficient. Those are of the electrons alone, and count the undoped crystal's own among them.", "The values without an axis are for grains of all orientations side by side.", "While one sign of carrier conducts, the coefficient depends on how the relaxation time changes with energy, and not on its length. The second set of values has scattering in proportion to the density of states, which in doped crystals missed measurements by more, nearly always falling short, and sometimes had the wrong sign.", "The highest power factor is sought among the dopings of 10¹⁷ to 10²¹ per cm³ that give the coefficient the carriers' own sign, and leave the Fermi level within 0.5 eV of the gap.", "Doping only moves the Fermi level in the static crystal's bands, which is crude at 10²¹ per cm³. Phonon drag and polarons are left out, and whether the crystal can be so doped or so heated isn't calculated."], "caution": "Some of these results are doubtful; see the notes after them.", "values": {"net_doping_per_cm3": [1e+18, 1e+19, 1e+20, 1e+21], "seebeck_coefficient_microvolt_per_K": {"300 K": [-622, -449, -254, -72], "600 K": [3, -245, -308, -119], "900 K": [null, null, -261, -148]}, "seebeck_coefficient_with_scattering_by_density_of_states_microvolt_per_K": {"300 K": [-342, -414, -229, -68], "600 K": [264, 194, -254, -108], "900 K": [176, 171, -7, -128]}, "seebeck_coefficient_by_axis_microvolt_per_K": {"a": {"300 K": [-628, -451, -255, -72], "600 K": [-27, -269, -310, -119], "900 K": [-17, -62, -270, -148]}, "c": {"300 K": [-544, -415, -224, null], "600 K": [null, null, -280, null], "900 K": [null, null, null, null]}}, "conductivity_over_relaxation_time_1e18_per_ohm_m_s": {"300 K": [0.04, 0.39, 3.9, 37], "600 K": [0.56, 0.63, 3.7, 35], "900 K": [2.6, 2.5, 4.2, 33]}, "conductivity_over_relaxation_time_by_axis_1e18_per_ohm_m_s": {"a": {"300 K": [0.056, 0.55, 5.5, 53], "600 K": [0.75, 0.87, 5.3, 50], "900 K": [3.4, 3.4, 5.9, 47]}, "c": {"300 K": [0.0076, 0.071, 0.66, null], "600 K": [null, null, 0.55, null], "900 K": [null, null, null, null]}}, "undoped_seebeck_coefficient_microvolt_per_K": {"300 K": 103, "600 K": 35, "900 K": null}, "undoped_seebeck_coefficient_with_scattering_by_density_of_states_microvolt_per_K": {"300 K": 508, "600 K": 265, "900 K": 176}, "undoped_seebeck_coefficient_by_axis_microvolt_per_K": {"a": {"300 K": 54, "600 K": 6, "900 K": -12}, "c": {"300 K": 397, "600 K": null, "900 K": null}}, "undoped_conductivity_over_relaxation_time_1e18_per_ohm_m_s": {"300 K": 0.01, "600 K": 0.58, "900 K": 2.6}, "undoped_conductivity_over_relaxation_time_by_axis_1e18_per_ohm_m_s": {"a": {"300 K": 0.013, "600 K": 0.76, "900 K": 3.4}, "c": {"300 K": 0.0044, "600 K": null, "900 K": null}}, "undoped_carriers_of_each_sign_per_cm3": {"300 K": 9.7e+16, "600 K": 5.6e+18, "900 K": 2.8e+19}, "fermi_level_above_the_conduction_band_bottom_eV": {"300 K": [-0.13, -0.07, 0.0, 0.11], "600 K": [-0.22, -0.18, -0.07, 0.1], "900 K": [-0.24, -0.23, -0.14, 0.08]}, "conductivity_mass_in_electron_masses": {"300 K": [0.73, 0.73, 0.73, 0.76], "600 K": [0.76, 0.76, 0.76, 0.8], "900 K": [0.81, 0.81, 0.81, 0.86]}, "seebeck_mass_in_electron_masses": {"300 K": [3.3, 3.3, 3.2, 2.5], "600 K": [null, 2.7, 2.6, 2.2], "900 K": [null, null, 2.3, 2.0]}, "highest_power_factor_over_relaxation_time_1e10_W_per_m_K2_s": {"300 K": 31, "600 K": 56, "900 K": null}, "doping_at_that_power_factor_per_cm3": {"300 K": 3e+20, "600 K": 5e+20, "900 K": null}, "seebeck_coefficient_at_that_power_factor_microvolt_per_K": {"300 K": -162, "600 K": -173, "900 K": null}, "gap_of_these_bands_eV": 0.31}, "structure": {"cell": {"a": 3.906, "c": 19.37}, "sites": [["Sc", "2a", 0, 0, 0], ["Zn", "2c", "1/3", "2/3", 0.25], ["Zn", "4f", "1/3", "2/3", 0.6263], ["P", "2d", "1/3", "2/3", 0.75], ["P", "4f", "1/3", "2/3", 0.079]], "relaxed_in": "r²SCAN", "starting_structure": "a guess, made by putting other elements into another crystal's structure, and relaxing or resizing it with learned potentials"}, "ground_state": {"method": "r²SCAN", "program": "dft", "energy_above_hull_meV_per_atom": 16, "magnetic_order": "none"}, "notes_on_the_results": {"notes": ["The undoped crystal's own electrons and holes change the coefficient by 10 μV/K or more up to 10¹⁸ per cm³ at 300 K, up to 10¹⁹ at 600 K and up to 10²⁰ at 900 K, and the second set's often at heavier doping and lower temperature too. Those values, of which some even have their sign reversed, hang on the gap, and on giving electrons and holes the same relaxation time. r²SCAN usually makes a gap too narrow.", "The bands have a gap of 0.31 eV, against a gap of 0.32 eV without spin–orbit coupling.", "The sums count the calculated bands' states within 1.2 eV of the band edges, with BoltzTraP2's limit on the Fermi function's argument (fd._FD_XMAX) set to 60. For the second set, our script finds the mean squared velocity at each energy in bins of 0.005 meV, on up to eight randomly shifted k-meshes.", "BoltzTraP2 interpolated the bands from 335 k-points that symmetry leaves distinct, and misses further points near the edges by about 2 meV. The crystal's lattice planes lie up to 19.4 Å apart, so each k-point near a band edge was put on a line of 16 across the zone, at right angles to those planes. As a check, the sums were repeated with lines of half as many, and with a Fourier series that is smoother from one line to the next, each time with other random shifts. That changes the given tables of Seebeck coefficients and conductivities by 5% or less, with a coefficient's size taken as at least 86 μV/K and at most 500. Any that it changes by over 5%, or doesn't give, is null, as is an axis's coefficient wherever its conductivity is. So is any mass or power factor that rests on one, or itself changes by over 10%, or whose best doping isn't settled. A Seebeck mass is also null where the coefficient is under 10 μV/K in size.", "The remaining notes are on the crystal's structure and ground state.", "In r²SCAN, a gap as narrow as this crystal's is often half the real one, or less."]}, "run_times": {"this_property": ["r²SCAN+SOC single point with band energies, 3 runs (14 atoms, 128 k-points): from 10 s (bands at 28 k-points) to 43 s (bands at 78 k-points) on 16 vCPUs, summing to 90 s.", "r²SCAN+SOC single point with band energies (14 atoms, 128 k-points, bands at 208 k-points): 2.4 min on 16 vCPUs (Intel Xeon).", "BoltzTraP2, band interpolation and Boltzmann transport, 3 runs (14 atoms, 16 bands): from 11 s (187 irreducible k-points) to 28 s (335 irreducible k-points) on 4 vCPUs (AMD EPYC), summing to 66 s.", "Together these used 67 vCPU-minutes."]}}